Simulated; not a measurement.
{"formula": "Cs3YTa2O8", "space_group": "P-3m1", "property": "band gap", "method": {"name": "HSE06, without phonons or spin–orbit coupling, but for the values that name the coupling", "program": "dft"}, "notes": ["The change that spin–orbit coupling makes to the gap is from HSE06 made self-consistent with it."], "values": {"band_gap_eV": 6.03, "gap_type": "indirect", "valence_top_at": "M", "conduction_bottom_at": "Γ", "least_direct_gap_eV": 6.15, "least_direct_gap_at": "Γ", "band_gap_with_spin_orbit_eV": 6.03, "least_direct_gap_with_spin_orbit_eV": 6.12}, "structure": {"cell": {"a": 6.303, "c": 8.402}, "sites": [["Cs", "1a", 0, 0, 0], ["Cs", "2d", "1/3", "2/3", 0.2776], ["Y", "1b", 0, 0, 0.5], ["Ta", "2d", "1/3", "2/3", 0.7259], ["O", "2d", "1/3", "2/3", 0.9406], ["O", "6i", 0.1707, 0.8293, 0.6556]], "relaxed_in": "r²SCAN", "starting_structure": "a guess, made by putting other elements into a known structure and scaling its cell"}, "ground_state": {"method": "r²SCAN", "program": "dft", "energy_above_hull_meV_per_atom": 24, "band_gap_eV": 5.2, "band_gap_with_spin_orbit_eV": 5.2, "magnetic_order": "none"}, "notes_on_the_results": {"on_the_method": {"known_error": "In our tests on 35 oxides of early transition metals to which it gave over 4 eV, HSE06's gap was always wider than the measured one, mostly an edge of absorption, by 1.0 eV on average."}}, "run_times": {"this_property": ["HSE06 single point with band energies, 2 runs (14 atoms, 18 k-points): 10 s (bands at 1 k-point) and 17 s (bands at 3 k-points) on 16 vCPUs (Intel Xeon).", "HSE06+SOC single point with band energies (14 atoms, 18 k-points, bands at 1 k-point): 97 s on 16 vCPUs (Intel Xeon).", "Together these used 33 vCPU-minutes."]}}